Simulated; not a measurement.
{"series": "Thermal ALD from [RhCl(PF3)2]2 and H2", "what_changes": "the film or its face", "about": "These values are gathered from the members' own records, and the series may have further members that aren't given here. A pair of members is compared in the methods that have both. The methods disagree on it if two put it in opposite orders, each by more than any stated margin, and it's otherwise too close to tell if one is within that margin. Signs are counted likewise. A percentage is null where the mean size is within the margin. Agreement between methods doesn't show that they're right.", "quantities": [{"quantity": "the lowest temperature at which the film grows, limited or not, in K", "methods_and_checks": ["Our own mean-field simulations of thermal ALD on one face of the film, every 25 °C from 50 to 650 °C, with rate constants from plane-wave DFT: rev-vdW-DF2's structures and vibrations, and each functional's single points. Doses are 10 Pa of the precursor for 2 s and 100 Pa of each co-reactant for 10 s. optB88-vdW is close kin to rev-vdW-DF2, and RPBE has no dispersion, which can give a molecule a false barrier to landing. The model has only the film's own surface and buries free carbon only where a quantity says so, so it can miss the decomposition that ends a real window. It assumes that by-products never return, so that an uphill cycle can run, that a dose of Si or B limits itself, and that just one layer of a compound film can react in a cycle, and mixes freely. It also assumes that H and a co-reactant's own species don't crowd the precursor's, though in DFT's layers they do. Many windows rest on that, so a note gives rev-vdW-DF2's value with shared crowding where it differs. Each cycle has its own list of steps, whose choice can change a carbon-bearing precursor's growth hundreds of times, and decide whether there is any. A full layer can jam, since a step's products need their whole size in it, which can give a false lack of growth. Growth can be very sensitive to those sizes: making one residue 7% smaller cut one cycle's a hundredfold, and giving fragments that differ only in H their own sizes, in place of one, moved some onsets by over 200 K, in several functionals alike. Growth counts as the film's where it's near its composition, the precursor doesn't go on depositing with its residues, and no one foreign solid stays favoured, with over one atom a nm² of its foreign elements on the face, through all the doses (in unlimited growth, the precursor's) of the last cycle, or of most of the last ones where they swing. One usually is after some dose, so a real film may be impure. Growth doesn't count as self-limited where a longer dose of the precursor, or of a co-reactant with Al or Zn, was found to raise the deposit steeply, to several layers. All four functionals put every checked deposition from a halide, a carbonyl or RuO4 too far uphill, by about half of its enthalpy's mean size, so a lack of growth, or etching, may be false even where they agree. This model missed our pass mark against published processes (70% of each outcome right, and temperatures within 50 K, better than guessing their median and 75% in order). So did an earlier version, whose cases guided its changes. It ran at its own doses, on flat faces, and is fitted to no case, but wasn't built blind to any. Growth counted, self-limited or not, at any temperature that the paper tried, unless one foreign solid stayed favoured. The figures are rev-vdW-DF2's. Its new cases are too few for a pass. Of 6 processes that grew the metal, it grew it in 3, but all of those are just old cases with one more dose. In 6 that grew an oxide or a nitride, it grew no metal, but nothing else either. For 7 precursors, its temperatures of decomposition were a mean 219 K from the published ones (42% of the absolute temperature; +162 K with its sign), or 120 K (23%; +40 K) if their carbon can become graphite, against 85 K for guessing their median. Many of the published ones are only upper bounds, and one is disputed. On the old cases, which are no test of the changes, it grew the metal in 19 of the 24 that did (RPBE in 4, and rev-vdW-DF2 in 2 if every adsorbate crowds every other), and wrongly in 3 of the 11 that didn't. It was off by 78 K (16%; +58 K) in 18 lowest reported temperatures of growth, against 47 K for guessing, and by 267 K (50%; +255 K) in 8 of decomposition, or 126 K (24%; +37 K) with graphite, against 86 K. Temperatures outside 50 to 650 °C count as those ends, and without graphite 9 of the 15 precursors didn't decompose below 650 °C. Most of the processes that grew the metal burn the ligands of Ru, Rh or Ir, and none confirms the model's growth from a chloride, or of a silicide or an aluminide. The model also missed our pass mark on published processes for Co, Cu, Ni, Pt, W and four nitrides, with no silicide or aluminide among them. They were listed beforehand, but the model was then changed after runs on closely related cycles, and a few weren't calculated. In rev-vdW-DF2 it grew the metal in 13 of 15 that did (7 if every adsorbate crowds every other, and 4 in RPBE), though two of those were only a Cu precursor's own decomposition. The count stayed at 13 until more of nitrogen's steps were added, which made it 14, but that came after these results had been seen, so the gain is no test. It grew the metal in just 2 of 12 more that had been set aside as poorer tests. It grew a conducting nitride in 2 of 10 that did, and only from 450 °C. Of 28 that gave an oxide, another nitride or nothing, it wrongly grew the conductor in 11 (4 with that crowding), and nothing in 14. With O₂ or O₃ as the only co-reactant, all 12 processes of Co, Cu, Ni and W really gave oxides, but it gave the metal in 7. It was off by a mean 122 K (23% of the absolute temperature; +89 K with its sign) in 11 lowest reported temperatures of growth, most of all on the nitrides, against 79 K for guessing their median. In 11 temperatures of decomposition, many only bounds and none on Cu or Ni, it was off by 264 K (51%; +264 K), or 135 K (26%; +84 K) with graphite, against 66 K. Those figures count as 650 °C the 2 that didn't grow below that, and the 7 that didn't decompose (1 with graphite)."], "members": [{"member": "Rh(100)", "note": "Perhaps lower in rev-vdW-DF2, r²SCAN+rVV10, optB88-vdW and RPBE.", "rev-vdW-DF2": 323.0, "r²SCAN+rVV10": 323.0, "optB88-vdW": 323.0, "RPBE": 323.0}, {"member": "Rh(111)", "note": "Perhaps lower in RPBE. RhCl3 (which is assumed to be as volatile as RhI3) leaves as fast as its vapour pressure in the model allows at 550 to 625 °C in r²SCAN+rVV10; 525 °C in optB88-vdW. That rate is an upper bound, and the pressure can be several powers of ten off, so any etching, onset or end of growth there is unsure.", "rev-vdW-DF2": 373.0, "r²SCAN+rVV10": 398.0, "optB88-vdW": 373.0, "RPBE": 323.0}, {"member": "Rh(211)", "note": "Perhaps lower in rev-vdW-DF2, r²SCAN+rVV10, optB88-vdW and RPBE. In the model all sites are alike, and each fragment and top has the best place that was found, so on this face every site can act as the step's edge, and the terraces have no paths of their own. RhCl3 (which is assumed to be as volatile as RhI3) leaves as fast as its vapour pressure in the model allows at 550 to 625 °C in r²SCAN+rVV10; 525 to 550 °C in optB88-vdW. That rate is an upper bound, and the pressure can be several powers of ten off, so any etching, onset or end of growth there is unsure. At 50 to 100 °C in r²SCAN+rVV10; 50 °C in optB88-vdW the face grows under a layer of RhCl3*, whose volatility is assumed and whose size is rough, so that growth may be false.", "rev-vdW-DF2": 323.0, "r²SCAN+rVV10": 323.0, "optB88-vdW": 323.0, "RPBE": 323.0}], "agreement": {"margin": 25.0, "all methods but RPBE": {"on_each_member's_sign": {"agree": 3, "disagree": 0}, "on_each_pair's_order": {"agree": 2, "disagree": 0, "too_close_to_tell": 1}}, "all methods": {"on_each_member's_sign": {"agree": 3, "disagree": 0}, "on_each_pair's_order": {"agree": 0, "disagree": 0, "too_close_to_tell": 3}}, "r²SCAN+rVV10 against rev-vdW-DF2": {"on_each_member's_sign": {"agree": 3, "disagree": 0}, "on_each_pair's_order": {"agree": 2, "disagree": 0, "too_close_to_tell": 1}, "mean_difference": 8.33, "mean_absolute_difference_as_percent_of_the_mean_size": 2.5, "mean_absolute_difference_in_changes_between_members_as_percent_of_their_mean_size": 50.0}, "optB88-vdW against rev-vdW-DF2": {"on_each_member's_sign": {"agree": 3, "disagree": 0}, "on_each_pair's_order": {"agree": 2, "disagree": 0, "too_close_to_tell": 1}, "mean_difference": 0.0, "mean_absolute_difference_as_percent_of_the_mean_size": 0.0, "mean_absolute_difference_in_changes_between_members_as_percent_of_their_mean_size": 0.0}, "RPBE against rev-vdW-DF2": {"on_each_member's_sign": {"agree": 3, "disagree": 0}, "on_each_pair's_order": {"agree": 0, "disagree": 0, "too_close_to_tell": 3}, "mean_difference": -16.7, "mean_absolute_difference_as_percent_of_the_mean_size": 4.9, "mean_absolute_difference_in_changes_between_members_as_percent_of_their_mean_size": 100.0}}}, {"quantity": "the lowest temperature at which the precursor by itself goes on depositing its metal, or a carbide, nitride, oxide or phosphide of it, in K", "methods_and_checks": ["Our own mean-field simulations of thermal ALD on one face of the film, every 25 °C from 50 to 650 °C, with rate constants from plane-wave DFT: rev-vdW-DF2's structures and vibrations, and each functional's single points. Doses are 10 Pa of the precursor for 2 s and 100 Pa of each co-reactant for 10 s. optB88-vdW is close kin to rev-vdW-DF2, and RPBE has no dispersion, which can give a molecule a false barrier to landing. The model has only the film's own surface and buries free carbon only where a quantity says so, so it can miss the decomposition that ends a real window. It assumes that by-products never return, so that an uphill cycle can run, that a dose of Si or B limits itself, and that just one layer of a compound film can react in a cycle, and mixes freely. It also assumes that H and a co-reactant's own species don't crowd the precursor's, though in DFT's layers they do. Many windows rest on that, so a note gives rev-vdW-DF2's value with shared crowding where it differs. Each cycle has its own list of steps, whose choice can change a carbon-bearing precursor's growth hundreds of times, and decide whether there is any. A full layer can jam, since a step's products need their whole size in it, which can give a false lack of growth. Growth can be very sensitive to those sizes: making one residue 7% smaller cut one cycle's a hundredfold, and giving fragments that differ only in H their own sizes, in place of one, moved some onsets by over 200 K, in several functionals alike. Growth counts as the film's where it's near its composition, the precursor doesn't go on depositing with its residues, and no one foreign solid stays favoured, with over one atom a nm² of its foreign elements on the face, through all the doses (in unlimited growth, the precursor's) of the last cycle, or of most of the last ones where they swing. One usually is after some dose, so a real film may be impure. Growth doesn't count as self-limited where a longer dose of the precursor, or of a co-reactant with Al or Zn, was found to raise the deposit steeply, to several layers. All four functionals put every checked deposition from a halide, a carbonyl or RuO4 too far uphill, by about half of its enthalpy's mean size, so a lack of growth, or etching, may be false even where they agree. This model missed our pass mark against published processes (70% of each outcome right, and temperatures within 50 K, better than guessing their median and 75% in order). So did an earlier version, whose cases guided its changes. It ran at its own doses, on flat faces, and is fitted to no case, but wasn't built blind to any. Growth counted, self-limited or not, at any temperature that the paper tried, unless one foreign solid stayed favoured. The figures are rev-vdW-DF2's. Its new cases are too few for a pass. Of 6 processes that grew the metal, it grew it in 3, but all of those are just old cases with one more dose. In 6 that grew an oxide or a nitride, it grew no metal, but nothing else either. For 7 precursors, its temperatures of decomposition were a mean 219 K from the published ones (42% of the absolute temperature; +162 K with its sign), or 120 K (23%; +40 K) if their carbon can become graphite, against 85 K for guessing their median. Many of the published ones are only upper bounds, and one is disputed. On the old cases, which are no test of the changes, it grew the metal in 19 of the 24 that did (RPBE in 4, and rev-vdW-DF2 in 2 if every adsorbate crowds every other), and wrongly in 3 of the 11 that didn't. It was off by 78 K (16%; +58 K) in 18 lowest reported temperatures of growth, against 47 K for guessing, and by 267 K (50%; +255 K) in 8 of decomposition, or 126 K (24%; +37 K) with graphite, against 86 K. Temperatures outside 50 to 650 °C count as those ends, and without graphite 9 of the 15 precursors didn't decompose below 650 °C. Most of the processes that grew the metal burn the ligands of Ru, Rh or Ir, and none confirms the model's growth from a chloride, or of a silicide or an aluminide. The model also missed our pass mark on published processes for Co, Cu, Ni, Pt, W and four nitrides, with no silicide or aluminide among them. They were listed beforehand, but the model was then changed after runs on closely related cycles, and a few weren't calculated. In rev-vdW-DF2 it grew the metal in 13 of 15 that did (7 if every adsorbate crowds every other, and 4 in RPBE), though two of those were only a Cu precursor's own decomposition. The count stayed at 13 until more of nitrogen's steps were added, which made it 14, but that came after these results had been seen, so the gain is no test. It grew the metal in just 2 of 12 more that had been set aside as poorer tests. It grew a conducting nitride in 2 of 10 that did, and only from 450 °C. Of 28 that gave an oxide, another nitride or nothing, it wrongly grew the conductor in 11 (4 with that crowding), and nothing in 14. With O₂ or O₃ as the only co-reactant, all 12 processes of Co, Cu, Ni and W really gave oxides, but it gave the metal in 7. It was off by a mean 122 K (23% of the absolute temperature; +89 K with its sign) in 11 lowest reported temperatures of growth, most of all on the nitrides, against 79 K for guessing their median. In 11 temperatures of decomposition, many only bounds and none on Cu or Ni, it was off by 264 K (51%; +264 K), or 135 K (26%; +84 K) with graphite, against 66 K. Those figures count as 650 °C the 2 that didn't grow below that, and the 7 that didn't decompose (1 with graphite)."], "members": [{"member": "Rh(100)", "rev-vdW-DF2": 623.0, "r²SCAN+rVV10": 698.0, "optB88-vdW": 648.0, "RPBE": 598.0}, {"member": "Rh(111)", "note": "RhCl3 (which is assumed to be as volatile as RhI3) leaves as fast as its vapour pressure in the model allows at 550 to 625 °C in r²SCAN+rVV10; 525 °C in optB88-vdW. That rate is an upper bound, and the pressure can be several powers of ten off, so any etching, onset or end of growth there is unsure.", "rev-vdW-DF2": 648.0, "r²SCAN+rVV10": 698.0, "optB88-vdW": 623.0, "RPBE": 548.0}, {"member": "Rh(211)", "note": "In the model all sites are alike, and each fragment and top has the best place that was found, so on this face every site can act as the step's edge, and the terraces have no paths of their own. RhCl3 (which is assumed to be as volatile as RhI3) leaves as fast as its vapour pressure in the model allows at 550 to 625 °C in r²SCAN+rVV10; 525 to 550 °C in optB88-vdW. That rate is an upper bound, and the pressure can be several powers of ten off, so any etching, onset or end of growth there is unsure.", "rev-vdW-DF2": 573.0, "r²SCAN+rVV10": 648.0, "optB88-vdW": 573.0, "RPBE": 523.0}], "agreement": {"margin": 25.0, "all methods but RPBE": {"on_each_member's_sign": {"agree": 3, "disagree": 0}, "on_each_pair's_order": {"agree": 2, "disagree": 0, "too_close_to_tell": 1}}, "all methods": {"on_each_member's_sign": {"agree": 3, "disagree": 0}, "on_each_pair's_order": {"agree": 1, "disagree": 0, "too_close_to_tell": 2}}, "r²SCAN+rVV10 against rev-vdW-DF2": {"on_each_member's_sign": {"agree": 3, "disagree": 0}, "on_each_pair's_order": {"agree": 2, "disagree": 0, "too_close_to_tell": 1}, "mean_difference": 66.7, "mean_absolute_difference_as_percent_of_the_mean_size": 10.8, "mean_absolute_difference_in_changes_between_members_as_percent_of_their_mean_size": 33.3}, "optB88-vdW against rev-vdW-DF2": {"on_each_member's_sign": {"agree": 3, "disagree": 0}, "on_each_pair's_order": {"agree": 2, "disagree": 0, "too_close_to_tell": 1}, "mean_difference": 0.0, "mean_absolute_difference_as_percent_of_the_mean_size": 2.7, "mean_absolute_difference_in_changes_between_members_as_percent_of_their_mean_size": 66.7}, "RPBE against rev-vdW-DF2": {"on_each_member's_sign": {"agree": 3, "disagree": 0}, "on_each_pair's_order": {"agree": 1, "disagree": 0, "too_close_to_tell": 2}, "mean_difference": -58.3, "mean_absolute_difference_as_percent_of_the_mean_size": 9.5, "mean_absolute_difference_in_changes_between_members_as_percent_of_their_mean_size": 100.0}}}, {"quantity": "the width of the film's window of self-limited growth up to 400 °C, in K (25 for each temperature in it)", "methods_and_checks": ["Our own mean-field simulations of thermal ALD on one face of the film, every 25 °C from 50 to 650 °C, with rate constants from plane-wave DFT: rev-vdW-DF2's structures and vibrations, and each functional's single points. Doses are 10 Pa of the precursor for 2 s and 100 Pa of each co-reactant for 10 s. optB88-vdW is close kin to rev-vdW-DF2, and RPBE has no dispersion, which can give a molecule a false barrier to landing. The model has only the film's own surface and buries free carbon only where a quantity says so, so it can miss the decomposition that ends a real window. It assumes that by-products never return, so that an uphill cycle can run, that a dose of Si or B limits itself, and that just one layer of a compound film can react in a cycle, and mixes freely. It also assumes that H and a co-reactant's own species don't crowd the precursor's, though in DFT's layers they do. Many windows rest on that, so a note gives rev-vdW-DF2's value with shared crowding where it differs. Each cycle has its own list of steps, whose choice can change a carbon-bearing precursor's growth hundreds of times, and decide whether there is any. A full layer can jam, since a step's products need their whole size in it, which can give a false lack of growth. Growth can be very sensitive to those sizes: making one residue 7% smaller cut one cycle's a hundredfold, and giving fragments that differ only in H their own sizes, in place of one, moved some onsets by over 200 K, in several functionals alike. Growth counts as the film's where it's near its composition, the precursor doesn't go on depositing with its residues, and no one foreign solid stays favoured, with over one atom a nm² of its foreign elements on the face, through all the doses (in unlimited growth, the precursor's) of the last cycle, or of most of the last ones where they swing. One usually is after some dose, so a real film may be impure. Growth doesn't count as self-limited where a longer dose of the precursor, or of a co-reactant with Al or Zn, was found to raise the deposit steeply, to several layers. All four functionals put every checked deposition from a halide, a carbonyl or RuO4 too far uphill, by about half of its enthalpy's mean size, so a lack of growth, or etching, may be false even where they agree. This model missed our pass mark against published processes (70% of each outcome right, and temperatures within 50 K, better than guessing their median and 75% in order). So did an earlier version, whose cases guided its changes. It ran at its own doses, on flat faces, and is fitted to no case, but wasn't built blind to any. Growth counted, self-limited or not, at any temperature that the paper tried, unless one foreign solid stayed favoured. The figures are rev-vdW-DF2's. Its new cases are too few for a pass. Of 6 processes that grew the metal, it grew it in 3, but all of those are just old cases with one more dose. In 6 that grew an oxide or a nitride, it grew no metal, but nothing else either. For 7 precursors, its temperatures of decomposition were a mean 219 K from the published ones (42% of the absolute temperature; +162 K with its sign), or 120 K (23%; +40 K) if their carbon can become graphite, against 85 K for guessing their median. Many of the published ones are only upper bounds, and one is disputed. On the old cases, which are no test of the changes, it grew the metal in 19 of the 24 that did (RPBE in 4, and rev-vdW-DF2 in 2 if every adsorbate crowds every other), and wrongly in 3 of the 11 that didn't. It was off by 78 K (16%; +58 K) in 18 lowest reported temperatures of growth, against 47 K for guessing, and by 267 K (50%; +255 K) in 8 of decomposition, or 126 K (24%; +37 K) with graphite, against 86 K. Temperatures outside 50 to 650 °C count as those ends, and without graphite 9 of the 15 precursors didn't decompose below 650 °C. Most of the processes that grew the metal burn the ligands of Ru, Rh or Ir, and none confirms the model's growth from a chloride, or of a silicide or an aluminide. The model also missed our pass mark on published processes for Co, Cu, Ni, Pt, W and four nitrides, with no silicide or aluminide among them. They were listed beforehand, but the model was then changed after runs on closely related cycles, and a few weren't calculated. In rev-vdW-DF2 it grew the metal in 13 of 15 that did (7 if every adsorbate crowds every other, and 4 in RPBE), though two of those were only a Cu precursor's own decomposition. The count stayed at 13 until more of nitrogen's steps were added, which made it 14, but that came after these results had been seen, so the gain is no test. It grew the metal in just 2 of 12 more that had been set aside as poorer tests. It grew a conducting nitride in 2 of 10 that did, and only from 450 °C. Of 28 that gave an oxide, another nitride or nothing, it wrongly grew the conductor in 11 (4 with that crowding), and nothing in 14. With O₂ or O₃ as the only co-reactant, all 12 processes of Co, Cu, Ni and W really gave oxides, but it gave the metal in 7. It was off by a mean 122 K (23% of the absolute temperature; +89 K with its sign) in 11 lowest reported temperatures of growth, most of all on the nitrides, against 79 K for guessing their median. In 11 temperatures of decomposition, many only bounds and none on Cu or Ni, it was off by 264 K (51%; +264 K), or 135 K (26%; +84 K) with graphite, against 66 K. Those figures count as 650 °C the 2 that didn't grow below that, and the 7 that didn't decompose (1 with graphite)."], "members": [{"member": "Rh(100)", "r²SCAN+rVV10": 375.0}, {"member": "Rh(111)", "note": "With shared crowding, 125 K. RhCl3 (which is assumed to be as volatile as RhI3) leaves as fast as its vapour pressure in the model allows at 550 to 625 °C in r²SCAN+rVV10; 525 °C in optB88-vdW. That rate is an upper bound, and the pressure can be several powers of ten off, so any etching, onset or end of growth there is unsure.", "rev-vdW-DF2": 175.0, "r²SCAN+rVV10": 175.0, "optB88-vdW": 200.0}, {"member": "Rh(211)", "note": "In the model all sites are alike, and each fragment and top has the best place that was found, so on this face every site can act as the step's edge, and the terraces have no paths of their own. RhCl3 (which is assumed to be as volatile as RhI3) leaves as fast as its vapour pressure in the model allows at 550 to 625 °C in r²SCAN+rVV10; 525 to 550 °C in optB88-vdW. That rate is an upper bound, and the pressure can be several powers of ten off, so any etching, onset or end of growth there is unsure. At 50 to 100 °C in r²SCAN+rVV10; 50 °C in optB88-vdW the face grows under a layer of RhCl3*, whose volatility is assumed and whose size is rough, so that growth may be false.", "rev-vdW-DF2": 225.0, "r²SCAN+rVV10": 250.0, "optB88-vdW": 225.0}]}]}